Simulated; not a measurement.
{"material": "P4₁2₁2 SiO₂(001) on Fm-3m Rb₂SnCl₆(100)", "family": "junctions of semiconductors and insulators", "design": {"substrate": "Rb2SnCl6", "film": "SiO2 P4_12_12", "fit": 1}, "method": "One abrupt interface between two stoichiometric slabs in vacuum, at 0 K, with the film strained to the substrate. Indices are on the axes of each space group's standard setting. Each crystal was relaxed beforehand in r²SCAN+rVV10 in VASP. The learned potential PET-MAD ranked its faces and endings, and with D3 chose the arrangement, and but for magnetic metals and some other magnets set the film's thinning and inner displacements and each slab's far face, which DFT holds as they are. r²SCAN+rVV10 in our DFT code (PAW, 480 eV, dipole correction) relaxed up to 6 Å on each side of the interface, and the same atoms of each slab alone, for up to three pairs of endings. The values are those of the pair with the highest work of separation less the cost of its two cuts, which is the potential's less what the bare slabs gain in DFT. That pair's bare film is then compared, by its shape, with a table, made once beforehand, of the substrates that this library's calculations relaxed for the same cut of its face. Here the most like of them lies clearly above the lowest in a cell that tiles this one, of those with no more paired anions. So the film is also started from that lowest slab, strained to fit, and relaxed and run in the same way as the search's. It ends 0.98 J/m² lower, so the work of separation, the film's bare levels and the dipole are that film's. The field that carries the film's band edges to the interface in the joined cell is still fitted with the search's own film. Band edges are those of the unstrained bulk crystals in HSE06, plus any spin–orbit shift, lined up by the atoms' potentials in each slab's middle, and followed to the interface along any field there. The spin–orbit shifts of Rb₂SnCl₆ are from r²SCAN in VASP.", "check_against_measurements": {"summary": "The valence offsets were compared with published measurements on 103 pairs, whatever face was measured, and the conduction offsets on 40, many of them derived from measured gaps. They were 0.91 and 0.93 eV off (root mean square). Half of the valence offsets were within 0.38 eV, but 19 missed by over 1 eV, and the worst by 3.9 eV. Sorted afterwards, those with a face that is said to be made neutral by a partly filled plane, or with a warning of a field, did no better than predicting no change, and those with a gap of over 6 eV were about 1.2 eV off. The work and the dipole are unchecked. About a fifth of the library was added after this comparison: most of its magnets, ordered alloys and semimetals, every crystal of over 24 atoms, and those with Pr, Nd or a noble gas.", "properties": {"valence offset": {"bar": "missed, with a mean error in a change of 0.92 eV, against a bar of 0.35 and 1.76 for predicting no change", "least_change_taken_as_resolved": "0.95 eV"}, "conduction offset": {"bar": "missed, with a mean error in a change of 0.70 eV, against a bar of 0.35 and 1.42 for predicting no change", "least_change_taken_as_resolved": "0.95 eV"}}}, "known_limit": "Our DFT code often warns that a k-mesh, which is shifted off Γ, lacks the crystal's symmetry. For 107 bulk crystals with that warning, the HSE06 gaps were within 0.1 eV of VASP's. Its effect on the slabs is untested.", "warnings": ["Nothing tests how far the two crystals would react in time, or whether this interface could be grown. Other faces, endings or oxygen contents can give very different values."], "caution": "Some of these results are doubtful; see the notes after them.", "substrate": {"formula": "Rb2SnCl6", "space_group": "Fm-3m", "lattice_lengths_A": [10.023, 10.023, 10.023], "face": "(100)", "cells_in_the_ending": 1, "outer_planes_before_relaxing": "RbCl, SnCl₄ at 2.5 Å (the cut goes through a plane of Rb₂Cl₂, and leaves it partly filled, with RbCl)", "on_the_relaxed_bare_face": "each element's outermost atom lies at a depth of 0.0 Å for Cl, 0.4 Å for Rb and 2.5 Å for Sn", "hse06_gap_eV": 3.78, "r2scan_rvv10_gap_without_spin_orbit_coupling_eV": 2.93, "spin_orbit_coupling_included": true, "bare_ionisation_energy_eV": 6.73, "bare_electron_affinity_eV": 2.96}, "film": {"formula": "SiO2", "space_group": "P4_12_12", "lattice_lengths_A": [4.954, 4.954, 6.855], "face": "(001)", "cells_in_the_ending": 1, "outer_planes_before_relaxing": "O, Si at 1.3 Å, O at 1.7 Å, O at 2.5 Å", "on_the_relaxed_bare_face": "each element's outermost atom lies at a depth of 0.0 Å for O and 1.2 Å for Si", "note": "The lattice lengths are the unstrained crystal's, and the bare levels the strained film's.", "hse06_gap_eV": 7.56, "r2scan_rvv10_gap_without_spin_orbit_coupling_eV": 6.27, "spin_orbit_coupling_included": false, "bare_ionisation_energy_eV": 9.41, "bare_electron_affinity_eV": 1.86}, "fit": "2 cells of SiO₂(001) on 1 of Rb₂SnCl₆(100), with [110] along [011], in 50.2 Å² and 102 atoms; the film is strained by +1.2% and +1.2% in the plane and −0.9% along its normal", "values": {"valence_offset_eV": null, "conduction_offset_eV": null, "work_of_separation_J_per_m2": null, "shortest_distance_across_A": null, "interface_dipole_eV": null, "alignment": null}, "standard_errors": {}, "definitions": {"valence_offset_eV": "The film's valence edge less the substrate's.", "conduction_offset_eV": "The film's conduction edge less the substrate's.", "work_of_separation_J_per_m2": "The energy to part the interface into two relaxed slabs, with the film still strained.", "shortest_distance_across_A": "The shortest distance between an atom of the substrate and one of the film.", "interface_dipole_eV": "How far joining raises the film's levels against the substrate's, from where a common vacuum level puts them."}, "search": ["Rb₂SnCl₆ ends, before relaxing and in one cell of its face, in RbCl, SnCl₄ at 2.5 Å (the cut goes through a plane of Rb₂Cl₂, and leaves it partly filled, with RbCl)", "SiO₂ ends, before relaxing and in one cell of its face, in O, Si at 1.3 Å, O at 1.7 Å, O at 2.5 Å", "SiO₂ is chiral, and the search may have laid it in either hand"], "other_endings": null, "bonding": null, "structure": {"cell_A": [[7.087, 0.0, 0.0], [0.0, 7.087, 0.0], [0.0, 0.0, 53.76]], "symbols": "Rb Cl Sn Cl Cl Cl Cl Cl Rb Rb Cl Sn Cl Cl Cl Cl Cl Rb Rb Cl Sn Cl Cl Cl Cl Cl Rb Rb Cl Sn Cl Cl Cl Cl Cl Rb O Si O O Si O O Si O O Si O O Si O O Si O O Si O O Si O O Si O O Si O O Si O O Si O O Si O O Si O O Si O O Si O O Si O O Si O O Si O O Si O O Si O O Si O", "substrate_atoms": 36, "positions_from_the_learned_potential_A": [[3.53, 0.0, 7.37], [3.54, 3.54, 6.96], [3.54, 3.54, 9.42], [1.82, 5.27, 9.46], [5.27, 1.81, 9.45], [1.82, 1.81, 9.46], [5.27, 5.27, 9.45], [3.55, 3.54, 11.87], [0.0, 3.54, 11.94], [3.55, 7.08, 12.02], [7.09, 7.09, 12.04], [0.0, 0.0, 14.49], [5.36, 1.73, 14.49], [1.73, 5.36, 14.49], [5.36, 5.36, 14.49], [1.73, 1.73, 14.49], [0.0, 0.0, 16.93], [3.54, -0.0, 16.99], [-0.0, 3.54, 16.99], [3.54, 3.54, 17.05], [3.54, 3.54, 19.5], [1.82, 5.27, 19.5], [5.27, 1.82, 19.5], [1.82, 1.82, 19.5], [5.27, 5.27, 19.5], [3.54, 3.55, 21.96], [0.01, 3.55, 22.05], [3.53, 0.01, 22.06], [0.02, 7.08, 21.94], [0.03, 0.0, 24.33], [5.41, 1.72, 24.5], [1.61, 5.36, 24.66], [5.32, 5.47, 24.52], [1.69, 1.7, 24.58], [6.98, 0.29, 27.34], [5.38, 3.66, 27.32], [5.18, 2.62, 46.8], [6.24, 3.22, 45.91], [4.18, 6.22, 45.6], [6.03, 4.47, 44.9], [4.77, 5.33, 44.39], [3.58, 4.36, 43.88], [5.25, 6.24, 43.15], [2.64, 3.91, 42.66], [5.24, 1.6, 42.21], [3.54, 3.44, 41.4], [4.77, 2.5, 40.95], [6.01, 3.44, 40.5], [4.32, 1.58, 39.7], [6.93, 3.89, 39.25], [4.32, 6.2, 38.8], [6.01, 4.34, 38.0], [4.77, 5.28, 37.55], [3.54, 4.34, 37.1], [5.23, 6.2, 36.3], [2.62, 3.89, 35.86], [5.22, 1.58, 35.41], [3.54, 3.44, 34.61], [4.77, 2.5, 34.16], [6.03, 3.45, 33.82], [4.33, 1.61, 32.91], [6.88, 3.87, 32.51], [4.39, 6.33, 31.88], [5.84, 4.22, 31.33], [4.75, 5.26, 30.74], [3.42, 4.54, 30.25], [5.55, 5.95, 29.48], [2.26, 4.29, 29.07], [2.84, 4.25, 27.64], [1.64, 6.17, 46.8], [2.7, 6.77, 45.91], [0.63, 2.68, 45.6], [2.49, 0.92, 44.9], [1.22, 1.79, 44.39], [0.04, 0.82, 43.88], [1.7, 2.7, 43.15], [6.18, 0.37, 42.66], [1.7, 5.14, 42.21], [7.08, 6.99, 41.4], [1.23, 6.05, 40.95], [2.46, 6.99, 40.5], [0.78, 5.13, 39.7], [3.38, 0.35, 39.25], [0.78, 2.66, 38.8], [2.46, 0.8, 38.0], [1.23, 1.74, 37.55], [7.08, 0.8, 37.1], [1.68, 2.66, 36.3], [6.16, 0.35, 35.86], [1.68, 5.12, 35.41], [7.08, 6.99, 34.61], [1.23, 6.05, 34.16], [2.45, 6.95, 33.61], [0.73, 5.12, 32.92], [3.39, 0.4, 32.39], [0.68, 2.6, 32.05], [2.53, 0.97, 31.15], [1.24, 1.84, 30.73], [0.13, 0.76, 30.22], [1.51, 2.9, 29.56], [7.04, 6.56, 29.28], [1.09, 5.46, 29.37]], "relaxed_positions_A": [[3.53, 0.0, 7.37], [3.54, 3.54, 6.96], [3.54, 3.54, 9.42], [1.82, 5.27, 9.46], [5.27, 1.81, 9.45], [1.82, 1.81, 9.46], [5.27, 5.27, 9.45], [3.55, 3.54, 11.87], [0.0, 3.54, 11.94], [3.55, 7.08, 12.02], [7.09, 7.09, 12.04], [0.0, 0.0, 14.49], [5.36, 1.73, 14.49], [1.73, 5.36, 14.49], [5.36, 5.36, 14.49], [1.73, 1.73, 14.49], [0.0, 0.0, 16.93], [3.54, 0.0, 16.99], [0.0, 3.54, 16.99], [3.54, 3.54, 17.05], [3.54, 3.54, 19.5], [1.82, 5.27, 19.5], [5.27, 1.82, 19.5], [1.82, 1.82, 19.5], [5.27, 5.27, 19.5], [3.54, 3.55, 21.95], [0.01, 3.55, 22.05], [3.53, 0.01, 22.06], [0.01, 7.08, 21.93], [0.02, -0.0, 24.33], [5.41, 1.71, 24.51], [1.61, 5.36, 24.64], [5.33, 5.47, 24.52], [1.69, 1.69, 24.57], [7.0, 0.29, 27.35], [5.36, 3.64, 27.31], [5.18, 2.63, 46.79], [6.24, 3.23, 45.9], [4.18, 6.22, 45.6], [6.03, 4.47, 44.9], [4.77, 5.34, 44.38], [3.58, 4.36, 43.87], [5.25, 6.24, 43.14], [2.64, 3.91, 42.65], [5.24, 1.6, 42.2], [3.54, 3.44, 41.39], [4.77, 2.5, 40.94], [6.0, 3.44, 40.49], [4.32, 1.59, 39.69], [6.92, 3.9, 39.24], [4.32, 6.21, 38.79], [6.01, 4.35, 37.99], [4.77, 5.28, 37.54], [3.54, 4.35, 37.09], [5.22, 6.2, 36.29], [2.62, 3.89, 35.85], [5.22, 1.58, 35.4], [3.54, 3.44, 34.6], [4.77, 2.5, 34.15], [6.02, 3.45, 33.81], [4.34, 1.61, 32.9], [6.88, 3.87, 32.51], [4.38, 6.33, 31.88], [5.84, 4.22, 31.32], [4.75, 5.26, 30.73], [3.43, 4.53, 30.23], [5.55, 5.96, 29.48], [2.26, 4.29, 29.07], [2.82, 4.26, 27.63], [1.64, 6.17, 46.79], [2.7, 6.77, 45.9], [0.63, 2.68, 45.6], [2.49, 0.93, 44.9], [1.22, 1.79, 44.38], [0.04, 0.82, 43.87], [1.7, 2.7, 43.14], [6.18, 0.37, 42.65], [1.69, 5.14, 42.2], [7.08, 6.99, 41.39], [1.23, 6.05, 40.94], [2.46, 6.99, 40.49], [0.77, 5.13, 39.69], [3.38, 0.35, 39.24], [0.78, 2.66, 38.79], [2.46, 0.8, 37.99], [1.23, 1.74, 37.54], [7.08, 0.8, 37.09], [1.68, 2.66, 36.29], [6.16, 0.35, 35.85], [1.68, 5.13, 35.4], [7.08, 6.99, 34.6], [1.23, 6.05, 34.15], [2.45, 6.96, 33.6], [0.73, 5.12, 32.9], [3.39, 0.41, 32.39], [0.69, 2.61, 32.04], [2.54, 0.97, 31.14], [1.24, 1.85, 30.73], [0.14, 0.76, 30.22], [1.51, 2.89, 29.55], [7.04, 6.56, 29.28], [1.09, 5.46, 29.38]], "largest_force_eV_per_A": 0.019}, "notes_on_the_results": {"warnings": ["Rb₂SnCl₆'s bare levels, and so the dipole, are those of its partly filled plane, and may be far from a real surface's. So may the line-up, where the crystals hardly bond.", "The joined cell has rearranged, moving an atom of Rb in Rb₂SnCl₆ by 1.8 Å and an atom of O in SiO₂ by 2.5 Å, and another search could end elsewhere.", "Alone, the slab of SiO₂ has rearranged, moving an atom of O by 2.6 Å. Its bare levels are that slab's, and the work is measured against it.", "The joined cell is the search's own, and wasn't started again from the lower bare film, so it may not be the lowest. A lower one would have a higher work, and could have another line-up and dipole.", "The comparison with measurements had each search's own bare slabs and joined cell, so it doesn't test a work that is found this way."], "why_null": "Values of valence_offset_eV, conduction_offset_eV, work_of_separation_J_per_m2, interface_dipole_eV, alignment, shortest_distance_across_A, other_endings and bonding that aren't known to be sound are left out."}, "run_times": ["structure search with the learned potential PET-MAD and D3 (102 atoms): 290 s on 16 vCPUs (AMD EPYC).", "r²SCAN+rVV10 potentials and edges of a bulk crystal in our DFT code, 2 runs (9 to 12 atoms): 4 to 10 s each on 16 vCPUs (AMD EPYC).", "HSE06 band edges of a bulk crystal in our DFT code, 2 runs (9 to 12 atoms): 7 to 8 s each on 16 vCPUs (AMD EPYC).", "r²SCAN+rVV10 relaxation of a slab in our DFT code, 5 runs (36 to 102 atoms): 22 to 158 s each on 16 vCPUs (AMD EPYC, Intel Xeon).", "r²SCAN+rVV10 single point of a slab in our DFT code, 5 runs (36 to 102 atoms): 20 to 186 s each on 16 vCPUs (AMD EPYC, Intel Xeon).", "r²SCAN+rVV10 relaxation of the film that starts from the table's slab in our DFT code (66 atoms): 165 s on 16 vCPUs (Intel Xeon).", "r²SCAN+rVV10 single point of the film that starts from the table's slab in our DFT code (66 atoms): 113 s on 16 vCPUs (Intel Xeon).", "HSE06 band edges of Rb₂SnCl₆, at listed points and over the zone, in our DFT code (9 atoms): 15 s on 16 vCPUs (Intel Xeon).", "HSE06 band edges of SiO₂, at listed points and over the zone, in our DFT code (12 atoms): 13 s on 16 vCPUs (AMD EPYC)."]}